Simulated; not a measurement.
{"formula": "NiPd3", "space_group": "P4/mmm", "property": "phonon spectrum", "method": {"name": "harmonic phonons by finite displacements in r²SCAN", "program": "The DFT code for the forces and phonopy 4.13 for the interpolation, with our own scripts for the force constants and sums"}, "notes": ["The force constants are from frozen waves at 12 distinct wavevectors, on a superlattice that is at least 10 Å across.", "The electrons are smeared by 0.15 eV, which weakens any anomaly that comes from the Fermi surface.", "The zone's boundary is listed only where a wave doubles the cell.", "The k-points can move a metal's low modes far: in our tests a denser mesh raised one by half in one metal, and made a large imaginary one real in another.", "The spectrum is that of this magnetic state, and weak moments that the real metal lacks could hide an instability.", "The dispersion's lines are in the reciprocal axes of the conventional cell, and run from Γ up to the wave that doubles the primitive cell. A point with * is interpolated, which is least sure for the lowest branches, and can make a real mode imaginary.", "r²SCAN can invent an imaginary mode in a magnetic metal: in our test it gave a stable ferromagnet (hcp Co) a large one, in two programs.", "A negative frequency is an imaginary one.", "The remaining notes are on the crystal's structure and ground state.", "r²SCAN can give a metal moments that are too large, or that the real one lacks, and can choose the wrong order."], "caution": "Some of these results are doubtful; see the notes after them.", "values": {"has_imaginary_modes": null, "most_imaginary_frequency_cm-1": null, "most_imaginary_at": null, "highest_frequency_cm-1": null, "optical_frequencies_at_gamma_cm-1": null, "frequencies_at_zone_boundary_cm-1": null, "dispersion_cm-1": null, "density_of_states": null, "mean_frequency_cm-1": null, "zero_point_energy_meV_per_atom": null, "vibrational_entropy_J_per_K_mol_atoms": null, "isochoric_heat_capacity_J_per_K_mol_atoms": null}, "structure": {"cell": {"a": 2.747, "c": 7.396}, "sites": [["Ni", "1a", 0, 0, 0], ["Pd", "1b", 0, 0, 0.5], ["Pd", "2h", 0.5, 0.5, 0.2277]], "relaxed_in": "r²SCAN", "starting_structure": "a guess, made by putting other elements into another crystal's structure, and relaxing or resizing it with learned potentials"}, "ground_state": {"method": "r²SCAN", "program": "dft", "energy_above_hull_meV_per_atom": 0, "magnetic_order": "ferromagnetic"}, "notes_on_the_results": {"notes": ["Harmonic force constants are symmetric, but those from this crystal's frozen waves depart from that by up to 1 eV/Å², where under 0.01 is usual. So the waves' forces are unsound, perhaps because the electrons didn't keep one state as the atoms moved, and they don't show whether the crystal would distort. None of the spectrum's numbers counts as a value.", "The imaginary modes weren't calculated again with more k-points, although too few can make one where the bands are steep.", "There are imaginary modes at 5 of the 12 wavevectors that were calculated. The lowest calculated mode is 338i cm⁻¹ at X. It has 100% of its kinetic energy on Pd, and moves the atoms mostly along c. Pd moves furthest.", "The sums over the modes don't count as values, since they need every mode to be real. With every imaginary mode, which is 3.7% of all, taken as a real one of the same size, the sums over the zone give a mean frequency of 154 cm⁻¹, a zero-point energy of 28.6 meV per atom, and at 298 K an entropy of 34.9 and a heat capacity of 23.7 J/(K·mol of atoms).", "The forces are those of its calculated ferromagnetic order at 0 K."], "on_the_method": {"known_error": "This calculation's forces are unsound, so the errors that the method had in our tests don't apply to it."}}, "run_times": {"this_property": ["r²SCAN single point (4 atoms, 3,072 k-points, spin-polarised): 46 s on 4 vCPUs (AMD EPYC).", "r²SCAN single point, 28 runs (spin-polarised): from 87 s (4 atoms, 3,072 k-points) to 55 min (16 atoms, 768 k-points) on 16 vCPUs, summing to 5.1 h.", "phonopy, phonon spectrum and thermal properties from given force constants (4 atoms): 1 s on 4 vCPUs (AMD EPYC).", "phonopy, phonon density of states from given force constants (4 atoms): 2 s on 4 vCPUs (AMD EPYC).", "phonopy, phonon dispersion from given force constants (4 atoms): 1 s on 4 vCPUs (AMD EPYC).", "Together these used 81 vCPU-hours."]}}